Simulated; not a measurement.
{"property": "nucleation of a metal on a surface: a small cluster, flat against heaped", "metal": "Mn", "atoms": 4, "substrate": "α-cristobalite SiO₂(101) with 4.9 F per nm²", "series": ["Mn clusters on α-cristobalite SiO₂(101) with 4.9 F per nm², by the number of atoms", "Clusters of 4 atoms on α-cristobalite SiO₂(101) with 4.9 F per nm², by the metal", "Clusters of 4 Mn atoms, by the substrate"], "slab": "The slab was cut from the bulk crystal, with two sheets of tetrahedra. Its lowest layers are held at the bulk's places, and their cut bonds are capped with H. Its top was annealed with the learned potential PET-MAD-S 1.6, and r²SCAN+rVV10 then chose among several forms. Its cell has 104 atoms.", "method": "Plane-wave PAW DFT, with a dipole correction, a 2×2 k-mesh and 0.03 eV of Gaussian smearing, from which the energies are extrapolated to none. r²SCAN+rVV10 (cutoff 570 eV) chose the structures. PBEsol (510 eV) and rev-vdW-DF2 (510 eV) relaxed those again wherever they give a value, with no wider search. All are on r²SCAN+rVV10's lattice. HSE06+D3(BJ) (510 eV) gives single points on r²SCAN+rVV10's structures. In the DFT code each final energy had a search for lower electronic states with collinear spins, which doesn't try every magnetic order. There is no spin–orbit, zero-point or thermal term, and no vibrations were calculated. The free atom is in each method's lowest state, which needn't be the real atom's.", "search": "The learned potentials PET-MAD-S v1.6.0 and PET-OMat-S v1.0.0 (with D3) and a third one relaxed 490 random, grown and altered starts, and any that split or came within 4.3 Å of its periodic image was dropped. r²SCAN+rVV10 at 450 eV on a 1×1 k-mesh shifted off Γ began to relax 21 of their low structures, and went on with 9, of which 4 had the full settings. A potential also chose some of the relaxations' steps, but every structure here ends on DFT's own forces (at most 0.06 eV/Å, or 0.08 in the other relaxed methods).", "definitions": "A cluster is heaped if an atom sits on top of others, or stands over 1.2 Å above one and clearly further from the slab, so an upright one counts. Any other is called flat, and can be tilted, puckered or even three-dimensional. Either may be a saddle. One under which a bond of the slab has parted counts apart, as reacted. Reactions, alloying and defects weren't searched for. But for their difference, the energies are of the lower of flat and heaped, and a positive binding is a gain.", "known_errors": "This method missed our own marks against measurements. In r²SCAN+rVV10, dimers' binding on metals had a median error of 47% (0.09 eV; always guessing the measured median gives 34%), too strong in 6 of 14, with the right sign in 10 of 11 changes over 0.1 eV. Lone atoms' binding, nearly all on metals, had a median error of 26% (0.53 eV; always guessing the measured median gives 15%), too strong in 21 of 26, with the right sign in 48 of 62 changes over 0.1 eV. Whether the flat cluster of six is the lower gave the observed wetting in 50 of 59 pairs, and wrongly said 'wets' in 9 and 'does not wet' in 0, while guessing that metals alone are wetted gets 50. No nitride, silica or passivated face was among these. A search of twice the effort from another seed, on 25 random pairs of this sort, ended over 0.1 eV lower for 8 of 129 structures and as much higher for 1 (by at most 1.2 eV, or 11% of that one's binding against free atoms). It found 6 forms that the first hadn't, and missed 3. With a denser mesh (and a metal one layer thicker) or a wider sheet, the binding per atom of 12 clusters of four against free atoms moved by at most 0.09 eV (2%). Heaped less flat moved by at most 0.11 eV (10% of its mean size), but for one case whose new search missed the lowest heap, by 2.0 eV.", "doubts": ["Some of these results are doubtful; see the notes after them."], "note": "Its flat form's atoms differ in height by 0.9 Å, so that form isn't a level layer.", "energies_eV": {"heaped less flat, for the whole cluster (positive if flat is lower)": {"r²SCAN+rVV10": 0.15, "PBEsol": 0.7, "rev-vdW-DF2": 0.46, "HSE06+D3(BJ)": 0.03}, "binding per atom, against lone adatoms": {"r²SCAN+rVV10": 1.04, "PBEsol": 1.44, "rev-vdW-DF2": 1.05, "HSE06+D3(BJ)": 0.54}, "binding of the last atom, against a lone adatom": {"r²SCAN+rVV10": 1.61, "PBEsol": 1.87, "rev-vdW-DF2": 1.46}, "binding per atom, against free atoms": {"r²SCAN+rVV10": 1.19, "PBEsol": 1.49, "rev-vdW-DF2": 1.18, "HSE06+D3(BJ)": 0.84}, "binding against two clusters, of 2 and 2 atoms": {"r²SCAN+rVV10": 2.03, "PBEsol": 2.31, "rev-vdW-DF2": 2.17, "HSE06+D3(BJ)": 2.02}}, "agreement_on_the_sign": {"heaped less flat, for the whole cluster (positive if flat is lower)": "too close to tell, as a value is within 0.05 eV of zero", "binding per atom, against lone adatoms": "all 4 methods agree"}, "reacted_over_the_lowest_intact_in_r²SCAN+rVV10_eV": -0.77, "structures_in_r²SCAN+rVV10": {"surface_cell_ang": [[12.86, 0.0], [-2.05, 12.69]], "flat": {"shape": "planar", "raised_atoms": 0, "distances_between_neighbours_ang": [2.56, 2.59, 2.64, 2.64, 2.7], "each_atom's_nearest_in_the_slab_ang": ["Si 2.70, F 2.98", "F 2.03", "Si 3.03, O 3.47", "O 2.09"], "heights_over_the_clean_slab's_highest_atom_but_H_ang": [1.22, 1.07, 1.62, 0.72], "largest_move_of_a_slab_atom_but_H_ang": 1.76, "bader_charge_e": 1.37, "atoms'_Hirshfeld_moments_muB": [4.5, 4.8, -4.6, -4.7], "moment_of_the_cell_muB": 0.0, "highest_filled_and_lowest_empty_level_on_the_mesh_from_the_vacuum_eV": [-4.67, -3.25], "binding_within_the_cluster_lifted_off_and_frozen_eV": 3.34, "binding_of_that_frozen_cluster_to_the_slab_eV": 1.44, "distance_to_its_periodic_image_ang": 9.3, "atoms_from_its_middle_ang": ["Mn 0.71 -1.11 0.06", "Mn -1.98 -1.09 -0.08", "Mn -0.60 1.09 0.46", "Mn 1.87 1.12 -0.44"], "nearest_slab_atoms_ang": ["F -1.41 -1.28 -2.02", "O 1.46 1.14 -2.49", "F -3.90 -1.25 -1.54", "Si 0.04 0.01 -2.30", "Si 2.39 1.82 -3.61"]}, "heaped": {"shape": "three-dimensional", "raised_atoms": 1, "distances_between_neighbours_ang": [2.73, 2.73, 2.74, 2.74, 2.74, 2.74], "each_atom's_nearest_in_the_slab_ang": ["F 3.00", "O 3.49", "F 5.37", "F 3.33"], "heights_over_the_clean_slab's_highest_atom_but_H_ang": [2.11, 1.84, 4.13, 1.81], "largest_move_of_a_slab_atom_but_H_ang": 0.12, "bader_charge_e": 0.15, "atoms'_Hirshfeld_moments_muB": [5.0, 4.9, 5.0, 4.9], "moment_of_the_cell_muB": 20.0, "highest_filled_and_lowest_empty_level_on_the_mesh_from_the_vacuum_eV": [-4.42, -3.27], "binding_within_the_cluster_lifted_off_and_frozen_eV": 4.28, "binding_of_that_frozen_cluster_to_the_slab_eV": 0.35, "distance_to_its_periodic_image_ang": 10.1, "atoms_from_its_middle_ang": ["Mn 0.09 1.64 -0.36", "Mn 1.34 -0.79 -0.64", "Mn -0.03 -0.21 1.66", "Mn -1.40 -0.64 -0.66"], "nearest_slab_atoms_ang": ["F 1.39 2.30 -2.98", "F -4.18 -0.39 -2.47", "O 1.07 -2.05 -3.88"]}, "reacted": {"shape": "three-dimensional", "distances_between_neighbours_ang": [2.49, 2.64, 2.65, 2.7, 2.75, 3.19], "each_atom's_nearest_in_the_slab_ang": ["F 3.96", "F 2.04, O 2.13", "F 2.01", "Si 2.45"], "heights_over_the_clean_slab's_highest_atom_but_H_ang": [2.98, 0.7, 1.37, 1.04], "slab_bonds_parted": {"F–Si": 1}, "largest_move_of_a_slab_atom_but_H_ang": 3.7, "bader_charge_e": 1.49, "atoms'_Hirshfeld_moments_muB": [4.6, -4.6, 4.7, -4.6], "moment_of_the_cell_muB": 0.0, "highest_filled_and_lowest_empty_level_on_the_mesh_from_the_vacuum_eV": [-3.87, -2.91], "distance_to_its_periodic_image_ang": 10.3, "atoms_from_its_middle_ang": ["Mn -0.50 0.80 1.46", "Mn 0.80 1.15 -0.82", "Mn 1.07 -1.45 -0.15", "Mn -1.37 -0.50 -0.48"], "nearest_slab_atoms_ang": ["F 2.27 -0.21 -1.17", "O 0.20 1.42 -2.85", "F 2.28 -3.07 -1.48", "Si -1.23 0.42 -2.75", "O 1.32 -1.77 -3.45", "Si 1.10 2.20 -3.96"]}}, "states_in_HSE06+D3(BJ)": {"flat": {"moment_of_the_cell_muB": 0.0, "highest_filled_and_lowest_empty_level_on_the_mesh_from_the_vacuum_eV": [-4.75, -2.75]}, "heaped": {"moment_of_the_cell_muB": 20.0, "highest_filled_and_lowest_empty_level_on_the_mesh_from_the_vacuum_eV": [-4.58, -2.81]}, "clean slab": {"band_edges_from_the_vacuum_on_a_2x2_mesh_through_Gamma_eV": [-10.29, -2.06]}, "D3's_part_of_heaped_less_flat_which_can_jump_with_coordination_eV": 0.38}, "lone_adatom": {"binding_against_the_free_atom_eV": {"r²SCAN+rVV10": 0.15, "PBEsol": 0.06, "rev-vdW-DF2": 0.14, "HSE06+D3(BJ)": 0.31}, "in_r²SCAN+rVV10": {"each_atom's_nearest_in_the_slab_ang": ["F 3.74"], "heights_over_the_clean_slab's_highest_atom_but_H_ang": [1.7], "largest_move_of_a_slab_atom_but_H_ang": 0.02, "bader_charge_e": 0.08, "atoms'_Hirshfeld_moments_muB": [5.0], "moment_of_the_cell_muB": 5.0, "highest_filled_and_lowest_empty_level_on_the_mesh_from_the_vacuum_eV": [-4.7, -2.9]}}, "free_atom's_unpaired_electrons": {"r²SCAN+rVV10": 5.0, "PBEsol": 5.0, "rev-vdW-DF2": 5.0, "HSE06+D3(BJ)": 5.0}, "clean_slab_in_r²SCAN+rVV10": {"band_edges_from_the_vacuum_on_a_2x2_mesh_through_Gamma_eV": [-9.39, -2.32]}, "other_runs": "Those of the lone adatom, the clean slab and the other references are in this pair's record of two atoms, and each smaller cluster's in its own.", "notes_on_the_results": {"doubts": ["With 2 and 4 Mn a reacted structure lies lower in r²SCAN+rVV10, so the intact ones that the energies use are only metastable."]}, "run_times": ["relaxations with a learned potential, and not DFT, 5 runs (108 atoms): 1 to 11 s each on one shared H100.", "search for a cluster's structures on the learned potential PET-MAD-S v1.6.0 (108 atoms): 1,009 s on 8 vCPUs (AMD EPYC).", "search for a cluster's structures on the learned potential PET-OMat-S v1.0.0 (108 atoms): 782 s on 8 vCPUs (Intel Xeon).", "r²SCAN+rVV10 points of a first look at a cluster, in the DFT code, 8 runs (108 atoms): 220 to 532 s each on 8 vCPUs (AMD EPYC, AMD EPYC 9755, Intel Xeon).", "r²SCAN+rVV10 points of a first look at a cluster (first steps chosen on PET-MAD-S v1.6.0, corrected to them), in the DFT code, 2 runs (108 atoms): 699 to 929 s each on 8 vCPUs (AMD EPYC 9755, Intel Xeon).", "r²SCAN+rVV10 points of a first look at a cluster (first steps chosen on PET-OMat-S v1.0.0, corrected to them), in the DFT code, 11 runs (108 atoms): 303 to 1,305 s each on 8 vCPUs (AMD EPYC, AMD EPYC 9755, Intel Xeon).", "r²SCAN+rVV10 points that relax a cluster, in the DFT code, 7 runs (108 atoms): 135 to 383 s each on 8 vCPUs (AMD EPYC, AMD EPYC 9755).", "r²SCAN+rVV10 points that relax a cluster (first steps chosen on PET-OMat-S v1.0.0, corrected to them), in the DFT code, 2 runs (108 atoms): 764 to 1,973 s each on 8 vCPUs (AMD EPYC, Intel Xeon).", "r²SCAN+rVV10 points that relax a cluster, with the search for lower states, in the DFT code, 3 runs (108 atoms): 475 to 2,767 s each on 16 vCPUs (AMD EPYC, Intel Xeon).", "r²SCAN+rVV10 points that relax a cluster, with the search for lower states (first steps chosen on PET-OMat-S v1.0.0, corrected to them), in the DFT code (108 atoms): 1,172 s on 16 vCPUs (AMD EPYC 9755).", "PBEsol points that relax a cluster, with the search for lower states, in the DFT code (108 atoms): 1,035 s on 16 vCPUs (Intel Xeon).", "rev-vdW-DF2 points that relax a cluster, with the search for lower states, in the DFT code (108 atoms): 739 s on 16 vCPUs (AMD EPYC 9755).", "HSE06+D3(BJ) single point of a cluster on its slab, with the search for lower states, in the DFT code, 2 runs (108 atoms): 1,757 to 4,631 s each on 32 vCPUs (AMD EPYC, Intel Xeon).", "r²SCAN+rVV10 single points of a cluster lifted off its slab, with the search for lower states, in the DFT code, 2 runs (4 atoms): 122 to 1,457 s each on 8 vCPUs (AMD EPYC).", "PBEsol points that relax a cluster, with the search for lower states (first steps chosen on PET-OMat-S v1.0.0, corrected to them), in the DFT code (108 atoms): 542 s on 16 vCPUs (AMD EPYC 9755).", "rev-vdW-DF2 points that relax a cluster, with the search for lower states (first steps chosen on PET-OMat-S v1.0.0, corrected to them), in the DFT code (108 atoms): 1,401 s on 16 vCPUs (Intel Xeon)."]}